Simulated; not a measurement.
{"series": "The wires of Al (fcc) along [110]", "what_changes": "the diameter, and with it the cross-section's shape and any surplus element", "about": "These values are gathered from the members' own records, and the series may have further members that aren't given here. A pair of members is compared in the methods that have both. The methods disagree on it if two put it in opposite orders, each by more than any stated margin, and it's otherwise too close to tell if one is within that margin. Signs are counted likewise. A percentage is null where the mean size is within the margin. Agreement between methods doesn't show that they're right.", "quantities": [{"quantity": "the ballistic conductance per area along [110], in 1/(fΩ m²)", "methods_and_checks": ["Plane-wave DFT in VASP, for perfect, free-standing cuts through the crystal, relaxed in r²SCAN in their shortest repeat, and scaled to each other method's lattice. Sizes are nominal. The ballistic conductance counts the open channels at 300 K, and isn't a resistivity. It hasn't been checked against measurements."], "members": [{"member": "0.46 nm, of Al3", "r²SCAN": 1.87, "PBEsol": 2.26, "RPBE": 2.21}, {"member": "0.66 nm, of Al6", "r²SCAN": 2.28, "PBEsol": 2.23, "RPBE": 2.14}, {"member": "0.76 nm, of Al8", "note": "In r²SCAN two starts ended in different states of the spins. ", "r²SCAN": 1.99, "PBEsol": 1.96, "RPBE": 1.92}, {"member": "1.00 nm, of Al14", "r²SCAN": 1.58, "PBEsol": 1.64, "RPBE": 1.51}, {"member": "1.28 nm, of Al23", "r²SCAN": 1.38, "PBEsol": 1.41, "RPBE": 1.38}, {"member": "1.47 nm, of Al30", "r²SCAN": 0.986, "PBEsol": 1.0, "RPBE": 1.01}, {"member": "1.98 nm, of Al55", "r²SCAN": 0.907, "PBEsol": 0.977, "RPBE": 0.944}, {"member": "2.66 nm, of Al99", "r²SCAN": 0.946, "PBEsol": 0.956, "RPBE": 0.926}], "agreement": {"margin": 0.04, "all methods": {"on_each_member's_sign": {"agree": 8, "disagree": 0}, "on_each_pair's_order": {"agree": 23, "disagree": 2, "too_close_to_tell": 3}}, "PBEsol against r²SCAN": {"on_each_member's_sign": {"agree": 8, "disagree": 0}, "on_each_pair's_order": {"agree": 23, "disagree": 1, "too_close_to_tell": 4}, "mean_difference": 0.0617, "mean_absolute_difference_as_percent_of_the_mean_size": 5.5, "mean_absolute_difference_in_changes_between_members_as_percent_of_their_mean_size": 21.2}, "RPBE against r²SCAN": {"on_each_member's_sign": {"agree": 8, "disagree": 0}, "on_each_pair's_order": {"agree": 24, "disagree": 2, "too_close_to_tell": 2}, "mean_difference": 0.0126, "mean_absolute_difference_as_percent_of_the_mean_size": 5.9, "mean_absolute_difference_in_changes_between_members_as_percent_of_their_mean_size": 23.7}}}, {"quantity": "the excess energy over the bulk and any surplus element, for the nominal surface, in J/m²", "methods_and_checks": ["Plane-wave DFT in VASP, for perfect, free-standing cuts through the crystal, relaxed in r²SCAN in their shortest repeat, and scaled to each other method's lattice. Sizes are nominal. The ballistic conductance counts the open channels at 300 K, and isn't a resistivity. It hasn't been checked against measurements."], "members": [{"member": "0.46 nm, of Al3", "r²SCAN": 1.36, "PBEsol": 1.4, "RPBE": 1.12}, {"member": "0.66 nm, of Al6", "r²SCAN": 1.14, "PBEsol": 1.18, "RPBE": 0.92}, {"member": "0.76 nm, of Al8", "note": "In r²SCAN two starts ended in different states of the spins. ", "r²SCAN": 1.12, "PBEsol": 1.16, "RPBE": 0.9}, {"member": "1.00 nm, of Al14", "r²SCAN": 1.13, "PBEsol": 1.15, "RPBE": 0.9}, {"member": "1.28 nm, of Al23", "r²SCAN": 1.1, "PBEsol": 1.12, "RPBE": 0.87}, {"member": "1.47 nm, of Al30", "r²SCAN": 1.07, "PBEsol": 1.09, "RPBE": 0.85}, {"member": "1.98 nm, of Al55", "r²SCAN": 1.08, "PBEsol": 1.1, "RPBE": 0.86}, {"member": "2.66 nm, of Al99", "r²SCAN": 1.07, "PBEsol": 1.09, "RPBE": 0.85}], "agreement": {"margin": 0.03, "all methods": {"on_each_member's_sign": {"agree": 8, "disagree": 0}, "on_each_pair's_order": {"agree": 17, "disagree": 0, "too_close_to_tell": 11}}, "PBEsol against r²SCAN": {"on_each_member's_sign": {"agree": 8, "disagree": 0}, "on_each_pair's_order": {"agree": 17, "disagree": 0, "too_close_to_tell": 11}, "mean_difference": 0.0275, "mean_absolute_difference_as_percent_of_the_mean_size": 2.4, "mean_absolute_difference_in_changes_between_members_as_percent_of_their_mean_size": 11.8}, "RPBE against r²SCAN": {"on_each_member's_sign": {"agree": 8, "disagree": 0}, "on_each_pair's_order": {"agree": 17, "disagree": 0, "too_close_to_tell": 11}, "mean_difference": -0.225, "mean_absolute_difference_as_percent_of_the_mean_size": 19.8, "mean_absolute_difference_in_changes_between_members_as_percent_of_their_mean_size": 8.6}}}]}